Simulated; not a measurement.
{"reaction": "Nb(NH2)F4 + NH3 → Nb(NH2)2F3 + HF", "what": "Protolysis in the gas: the NH2 of NH3 takes the place of F on Nb, and that leaves with its H.", "about": "One reaction of two uncharged molecules in the gas. The first is a precursor for atomic layer or chemical vapour deposition, a fragment of one or the product of its earlier exchanges, and the other a co-reactant, etchant, by-product or radical that it may meet. Such reactions run where doses overlap, and are only analogues of those on a surface. The reaction was listed by rule, so the same pair may react faster in another way, and its molecules may never have been made. Each is taken as a monomer, though some, such as BH3 and many of Al's, dimerise. Formulas show which atoms are joined, and no multiple bonds.", "method": {"program": "PySCF 2.15.1, in Gaussian basis sets with density fitting. Elements beyond Kr have scalar-relativistic core potentials, and lighter ones no relativity.", "search": "The learned potential OrbMol-v2 searched each molecule's shapes, conformers and spins. It sought the path from random guesses with the bonds half made, and by drawing the free molecules together, and followed each saddle down on both sides. Isomers of one complex are taken to interconvert freely.", "structures": "The lowest few forms of each molecule and the lowest path's saddles were relaxed in ωB97X-D3(BJ), in def2-TZVP with def2-SVP on C and H. So were that path's intermediates, and the reactants' complex and the deepest one where the potential binds them by over 34 kJ/mol, in one whole spin. That functional also gave the harmonic vibrations (by finite differences), the dipoles, the Mayer bond orders and the Hirshfeld charges, whose free atoms are spherical, spin-restricted Hartree–Fock ones.", "energies": "Single points on those structures in def2-TZVPD, with no counterpoise correction. ωB97M-V is the main method, and each molecule has the spin that is lowest in it. Open shells are unrestricted, and so is a singlet saddle, pair's complex or molecule with a partly filled d shell, where ωB97X-D3(BJ) finds that lower. Those states were tested for stability only in that functional, from which the others start. The d⁰ molecules of Cr, Ru and Os were tested too, unless a doubt says otherwise, but are taken as open shells only where all four functionals prefer that by 8 kJ/mol or more, since exact exchange favours it. Other singlet molecules are restricted and untested. r²SCAN has no exact exchange, and usually puts barriers too low. Spin–orbit coupling is left out, but for the levels of free O, OH and halogen atoms, which are from separate first-order PBE0 runs in our DFT code.", "CCSD(T)": "On restricted Hartree–Fock orbitals with a frozen core, in def2-TZVPP, plus MP2's change on going to def2-QZVPP. It isn't extrapolated to a complete basis. Transition metals' outer s and p shells, and the d shells of Ga to Br and In to I, are correlated in these valence bases with no counterpoise correction, which overbinds their saddles and complexes (by up to 26 kJ/mol, or 39%, in a few tests in MP2).", "thermal_terms": "Ideal gases at 1 bar, of rigid rotors with unscaled harmonic vibrations, each in one conformer. The entropy of modes under about 100 cm⁻¹ is damped by Grimme's formula. All the methods share these terms.", "rates": "Transition-state theory from the free reactants over each saddle, with Eckart's tunnelling. That is in series with their meeting, as hard spheres 5 Å across, and with the products' parting, by detailed balance with such a meeting (or for a single product, with its falling apart at kT/h). They're forward rates, in the limit of high pressure, with any complex in a steady state. An error of 10 kJ/mol changes one eightfold at 300 °C. The shared entropies' error can be tenfold too, and isn't in the spread."}, "known_errors": ["Against measurements on small molecules, ωB97M-V missed three of our five marks. Its reaction enthalpies are off by 7 kJ/mol on average (8%) in 27 cases with no transition metal, which passed, and by 20 (24%) in 14 with one, which missed. Its 16 rates of abstraction are off threefold on average, which passed. Its 12 other rates are off twentyfold, and their changes between like cases by 106%, which missed. The worst are its only two of transition metals: Ti(NMe2)4 with NH3 is ten million times too slow, for no known reason, and Fe(CO)4 with H2, which changes spin, 20,000 times too fast. Its 20 activation energies are off by 7 kJ/mol (42%), which missed. In that order CCSD(T), which lacks that Ti case, is off by 6%, 16%, elevenfold, eightfold and 21%. Four more cases have no calculated rate. Nearly all the rates are of silanes and germanes, and none is of Mo, W, Ru, Rh or Ir, nor of an exchange between centres, a silylation, an addition to an oxo or a transfer of O.", "In 47 random cases with a rate, most of them small, a separate search from other random starts gave one over ten times higher in 1 (2%), by 300,000 times, and over ten times lower in 2.", "DFT refines only the potential's lowest saddle for a stage, unless that fails. "], "molecules": {"Nb(NH2)F4": {"spin": "singlet", "reacting_bonds": ["Nb–F 1.85 Å, order 0.92"], "charges_e": ["Nb +1.08"], "dipole_D": 2.49, "symmetry_number": 2}, "NH3": {"spin": "singlet", "reacting_bonds": ["H–N 1.01 Å, order 1.00"], "dipole_D": 1.7, "symmetry_number": 3}, "Nb(NH2)2F3": {"spin": "singlet", "reacting_bonds": ["Nb–N 1.96 Å, order 1.10"], "charges_e": ["Nb +1.02"], "dipole_D": 2.8, "symmetry_number": 2}, "HF": {"spin": "singlet", "reacting_bonds": ["H–F 0.93 Å, order 0.97"], "dipole_D": 1.9, "symmetry_number": 1}}, "reaction_enthalpy_at_298_K_kJ_mol": {"ωB97M-V": 74.2, "PW6B95-D3(BJ)": 75.4, "PBE0-D3(BJ)": 73.2, "r²SCAN-D4": 83.5, "CCSD(T)": 67.3, "range": "16.2 kJ/mol, 22% of their mean size", "signs": "agree"}, "of_which_zero_point_kJ_mol": -6.3, "reaction_entropy_at_298_K_J_mol_K": -4.5, "ωB97M-V_reaction_free_energy_at_1_bar_kJ_mol": {"100 °C": 75.7, "200 °C": 75.7, "300 °C": 75.4, "400 °C": 74.8}, "paths": [{"whole_spin": "singlet", "tries": 240, "path": "The lowest found. A lower one may exist.", "stages": [{"saddle_between": "the reactants' complex and the products' complex, by descents in DFT", "imaginary_mode_cm-1": "39i", "enthalpy_over_the_free_reactants_at_298_K_kJ_mol": {"ωB97M-V": 54.7, "PW6B95-D3(BJ)": 57.4, "PBE0-D3(BJ)": 49.6, "r²SCAN-D4": 57.0, "CCSD(T)": 50.4, "range": "7.8 kJ/mol, 14% of their mean size", "signs": "agree"}, "of_which_zero_point_kJ_mol": 3.1, "entropy_at_298_K_J_mol_K": -143.0, "parting": ["Nb–F 3.22 Å, order 0.11", "H–N 1.72 Å, order 0.10"], "forming": ["Nb–N 2.02 Å, order 0.91", "H–F 0.96 Å, order 0.87"], "charge_on_the_first_reactants_atoms_e": -0.04, "structure_Å": "Nb 0.00 0.00 0.00; F -1.31 0.74 1.12; F 0.37 -1.45 1.10; F -2.00 -2.40 -0.76; F 1.18 -0.51 -1.36; N 1.08 1.58 0.29; H 1.95 1.76 -0.20; H 0.83 2.33 0.92; N -1.41 0.08 -1.45; H -1.94 -1.53 -1.15; H -1.11 0.10 -2.42; H -2.22 0.67 -1.31"}], "lowest_complexes_found": [{"what": "the reactants' complex", "enthalpy_over_the_free_reactants_at_298_K_kJ_mol": {"ωB97M-V": -87.4, "PW6B95-D3(BJ)": -82.9, "PBE0-D3(BJ)": -83.8, "r²SCAN-D4": -86.6, "range": "4.5 kJ/mol, 5% of their mean size", "signs": "agree"}, "entropy_at_298_K_J_mol_K": -133.7, "parting": ["Nb–F 1.89 Å, order 0.88", "H–N 1.02 Å, order 0.97"], "forming": ["Nb–N 2.38 Å, order 0.37", "H–F 2.54 Å, order 0.00"], "charge_on_the_first_reactants_atoms_e": -0.24}]}], "rates": {"°C": [100, 200, 300, 400], "log10_rate_constant_cm3_per_molecule_and_s": {"ωB97M-V": [-21.6, -19.8, -18.6, -17.7], "PW6B95-D3(BJ)": [-22.0, -20.1, -18.8, -17.9], "PBE0-D3(BJ)": [-20.9, -19.2, -18.1, -17.3], "r²SCAN-D4": [-22.0, -20.1, -18.8, -17.9], "CCSD(T)": [-21.0, -19.3, -18.2, -17.4], "range": [1.1, 0.9, 0.7, 0.6]}, "ωB97M-V_log10_chance_per_collision": [-12.3, -10.6, -9.4, -8.6], "ωB97M-V_limited_at_300_°C_by": "a saddle", "ωB97M-V_tunnelling_factor_at_the_highest_saddle": [1.0, 1.0, 1.0, 1.0]}, "run_times": ["search over shapes, conformers and spins, with the learned potential OrbMol-v2, 4 runs (2 to 10 atoms): 12 to 31 s each on 4 vCPUs (AMD EPYC, Intel Xeon).", "ωB97X-D3(BJ) relaxations and vibrations, and single points in four functionals, in PySCF, 2 runs (8 to 10 atoms): 305 to 513 s each on 8 vCPUs (Intel Xeon).", "ωB97X-D3(BJ) relaxations and vibrations, and single points in four functionals, in PySCF, 2 runs (2 to 4 atoms): 10 to 16 s each on 4 vCPUs (AMD EPYC).", "search for a reaction's path, with the learned potential OrbMol-v2, 2 runs (12 atoms): 308 to 349 s each on 16 vCPUs (AMD EPYC, Intel Xeon).", "ωB97X-D3(BJ) saddle search and vibrations, and single points in four functionals, in PySCF (12 atoms): 2,099 s on 8 vCPUs (Intel Xeon).", "ωB97X-D3(BJ) relaxation of a complex, its vibrations, and single points in four functionals, in PySCF (12 atoms): 915 s on 8 vCPUs (Intel Xeon).", "CCSD(T) in a triple-zeta basis, and MP2 in that and a quadruple-zeta one, in PySCF, 2 runs (10 to 12 atoms): 950 to 2,069 s each on 16 vCPUs (AMD EPYC).", "CCSD(T) in a triple-zeta basis, and MP2 in that and a quadruple-zeta one, in PySCF (8 atoms): 844 s on 8 vCPUs (AMD EPYC).", "CCSD(T) in a triple-zeta basis, and MP2 in that and a quadruple-zeta one, in PySCF, 2 runs (2 to 4 atoms): 4 to 8 s each on 4 vCPUs (AMD EPYC)."]}